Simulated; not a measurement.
{"series": "Selective deposition: Ru(tmm)(CO)₃ [tricarbonyl(trimethylenemethane)ruthenium] on a layer of BuCCH [1-hexyne] on each surface", "what_changes": "the surface", "about": "These values are gathered from the members' own records, and the series may have further members that aren't given here. A pair of members is compared in the methods that have both. The methods disagree on it if two put it in opposite orders, each by more than any stated margin, and it's otherwise too close to tell if one is within that margin. Signs are counted likewise. A percentage is null where the mean size is within the margin. Agreement between methods doesn't show that they're right.", "quantities": [{"quantity": "the whole precursor's adsorption energy on the full layer, in eV", "methods_and_checks": ["Plane-wave PAW DFT on slabs in the DFT code. Learned potentials proposed the structures, r²SCAN+rVV10 converged them, and any other method is a single point on those. Energies have no zero-point terms. Each member has the fastest of its searched reactions, by transition-state theory at 250 °C and 10 Pa, so the sort can change along the series. A product can fall back until its by-product leaves, or until a further step uses it up, which is assumed to take a second. An H atom that splits off an arriving molecule on a metal is assumed not to return. The layer is one packing in a small periodic cell, on an ideal slab, and a missing molecule repeats in every cell. A real layer has a range of gaps, and boundaries and dirt, and can spread aside to make room. A co-reactant can also change it, as by hydrolysing a silane's remaining ligands. So these numbers don't say whether a real film grows. No barrier in a layer has been checked against a measurement. Forty cases on layers were searched again, from another seed and with twice the effort. In r²SCAN+rVV10, 76 bound states moved by 0.06 eV on average (5% of the binding), and three were lower by 0.2 to 0.9 eV. 126 reactions' tops moved by 0.15 eV (13% of their mean distance from the gas's level): 12 were lower by 0.2 to 1.3 eV, and 14 higher by 0.2 to 1.0. So the fastest rate at 250 °C moved over a hundredfold on 17 of 75 faces. Both searches share their potentials and their rules for sites, and can miss the same path. These are calculated steps on ideal slabs, and no forecast of whether or where a film grows, even where the methods agree. A rule that we built on such steps called 22 of 50 published cases of selective deposition rightly (44%), where always saying “no selectivity” gets 25."], "members": [{"member": "bare TiN(100)", "r²SCAN+rVV10": -0.4, "rev-vdW-DF2": -0.35, "optB88-vdW": -0.52}]}, {"quantity": "the energy of the fastest reaction's top on the full layer, from the reactants, in eV", "methods_and_checks": ["Plane-wave PAW DFT on slabs in the DFT code. Learned potentials proposed the structures, r²SCAN+rVV10 converged them, and any other method is a single point on those. Energies have no zero-point terms. Each member has the fastest of its searched reactions, by transition-state theory at 250 °C and 10 Pa, so the sort can change along the series. A product can fall back until its by-product leaves, or until a further step uses it up, which is assumed to take a second. An H atom that splits off an arriving molecule on a metal is assumed not to return. The layer is one packing in a small periodic cell, on an ideal slab, and a missing molecule repeats in every cell. A real layer has a range of gaps, and boundaries and dirt, and can spread aside to make room. A co-reactant can also change it, as by hydrolysing a silane's remaining ligands. So these numbers don't say whether a real film grows. No barrier in a layer has been checked against a measurement. Forty cases on layers were searched again, from another seed and with twice the effort. In r²SCAN+rVV10, 76 bound states moved by 0.06 eV on average (5% of the binding), and three were lower by 0.2 to 0.9 eV. 126 reactions' tops moved by 0.15 eV (13% of their mean distance from the gas's level): 12 were lower by 0.2 to 1.3 eV, and 14 higher by 0.2 to 1.0. So the fastest rate at 250 °C moved over a hundredfold on 17 of 75 faces. Both searches share their potentials and their rules for sites, and can miss the same path. These are calculated steps on ideal slabs, and no forecast of whether or where a film grows, even where the methods agree. A rule that we built on such steps called 22 of 50 published cases of selective deposition rightly (44%), where always saying “no selectivity” gets 25."], "members": [{"member": "bare TiN(100)", "note": "Ru(tmm)(CO)₃ → Ru(tmm)(CO)₂* + CO*. Somewhere on its path inhibitors have moved across the face, with no barrier calculated for that.", "r²SCAN+rVV10": 2.15, "rev-vdW-DF2": 2.56, "optB88-vdW": 2.2}]}, {"quantity": "the whole precursor's adsorption energy on the layer with one molecule missing, in eV", "methods_and_checks": ["Plane-wave PAW DFT on slabs in the DFT code. Learned potentials proposed the structures, r²SCAN+rVV10 converged them, and any other method is a single point on those. Energies have no zero-point terms. Each member has the fastest of its searched reactions, by transition-state theory at 250 °C and 10 Pa, so the sort can change along the series. A product can fall back until its by-product leaves, or until a further step uses it up, which is assumed to take a second. An H atom that splits off an arriving molecule on a metal is assumed not to return. The layer is one packing in a small periodic cell, on an ideal slab, and a missing molecule repeats in every cell. A real layer has a range of gaps, and boundaries and dirt, and can spread aside to make room. A co-reactant can also change it, as by hydrolysing a silane's remaining ligands. So these numbers don't say whether a real film grows. No barrier in a layer has been checked against a measurement. Forty cases on layers were searched again, from another seed and with twice the effort. In r²SCAN+rVV10, 76 bound states moved by 0.06 eV on average (5% of the binding), and three were lower by 0.2 to 0.9 eV. 126 reactions' tops moved by 0.15 eV (13% of their mean distance from the gas's level): 12 were lower by 0.2 to 1.3 eV, and 14 higher by 0.2 to 1.0. So the fastest rate at 250 °C moved over a hundredfold on 17 of 75 faces. Both searches share their potentials and their rules for sites, and can miss the same path. These are calculated steps on ideal slabs, and no forecast of whether or where a film grows, even where the methods agree. A rule that we built on such steps called 22 of 50 published cases of selective deposition rightly (44%), where always saying “no selectivity” gets 25."], "members": [{"member": "bare TiN(100)", "r²SCAN+rVV10": -0.55, "rev-vdW-DF2": -0.47, "optB88-vdW": -0.73}]}, {"quantity": "the energy of the fastest reaction's top on the layer with one molecule missing, from the reactants, in eV", "methods_and_checks": ["Plane-wave PAW DFT on slabs in the DFT code. Learned potentials proposed the structures, r²SCAN+rVV10 converged them, and any other method is a single point on those. Energies have no zero-point terms. Each member has the fastest of its searched reactions, by transition-state theory at 250 °C and 10 Pa, so the sort can change along the series. A product can fall back until its by-product leaves, or until a further step uses it up, which is assumed to take a second. An H atom that splits off an arriving molecule on a metal is assumed not to return. The layer is one packing in a small periodic cell, on an ideal slab, and a missing molecule repeats in every cell. A real layer has a range of gaps, and boundaries and dirt, and can spread aside to make room. A co-reactant can also change it, as by hydrolysing a silane's remaining ligands. So these numbers don't say whether a real film grows. No barrier in a layer has been checked against a measurement. Forty cases on layers were searched again, from another seed and with twice the effort. In r²SCAN+rVV10, 76 bound states moved by 0.06 eV on average (5% of the binding), and three were lower by 0.2 to 0.9 eV. 126 reactions' tops moved by 0.15 eV (13% of their mean distance from the gas's level): 12 were lower by 0.2 to 1.3 eV, and 14 higher by 0.2 to 1.0. So the fastest rate at 250 °C moved over a hundredfold on 17 of 75 faces. Both searches share their potentials and their rules for sites, and can miss the same path. These are calculated steps on ideal slabs, and no forecast of whether or where a film grows, even where the methods agree. A rule that we built on such steps called 22 of 50 published cases of selective deposition rightly (44%), where always saying “no selectivity” gets 25."], "members": [{"member": "bare TiN(100)", "note": "Ru(tmm)(CO)₃ → Ru(tmm)(CO)₂* + CO*. Its top is a constrained structure, and no saddle.", "r²SCAN+rVV10": -0.03, "rev-vdW-DF2": 0.32, "optB88-vdW": -0.03}]}]}